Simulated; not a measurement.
{"title": "Diffusion of Mo through HfN, as an interstitial", "series": ["Guests in HfN, between the sites", "Mo in conducting nitrides, between the sites"], "method": "Plane-wave PAW DFT in our DFT code, in a neutral periodic cell of the ideal crystal, of fixed size, at 0 K, with no zero-point energy or spin–orbit coupling. The learned potential PET-OMat-S 1.0 proposed starting structures, and gives none of the values. r²SCAN relaxed them with quicker settings: a 2×2×2 k-mesh, a smearing of 0.2 eV, coarser grids, larger cores for a host's late metals, and plane waves that fade out around 390 eV. r²SCAN's energies are single points at those structures, on a 6×6×6 mesh (interpolated from a coarser one) with that cutoff at 510 eV and a search for lower electronic and magnetic states, and are extrapolated from a smearing of 0.1 eV to none. PBEsol, RPBE and optB86b-vdW gave single points on the coarse mesh, with spin only where r²SCAN has moments and with those structures stretched to each one's own lattice, and take r²SCAN's correction for the mesh. HSE06 did likewise at r²SCAN's lattice, for r²SCAN's lowest form and highest saddle alone, though a hybrid on so coarse a mesh is unreliable in a conductor.", "search": "The potential found 4 forms and tried 57 paths between them. r²SCAN then made 8 relaxations, screened the saddles that could matter by single points, and made 2 climbing-image elastic bands, from bent starts. No saddle's vibrations were calculated. The search lets the guest push out a host atom that stays near, but adds no other defect to the ideal crystal. This is diffusion through the perfect lattice, while in a real film grain boundaries are often much faster.", "definitions": "The migration barrier is the highest saddle of the lowest path found on which the guest can travel without end, over the defect's lowest form. The highest saddle over the guest's own element is the solution energy plus the barrier. The guest comes from body-centred cubic Mo. A relaxation volume is by how much the defect would swell a free crystal, and directions are on the conventional cell's three axes.", "known_errors": "Interstitials' barriers in compounds haven't been checked against measurements. In tests, a final mesh 1.6 times as dense moved 9 barriers by 0.01 eV on average (0.4% of their size, and 0.03 eV at most), and 21 vacancies' formation energies by 0.03 eV on average (1.4% of their size, and 0.13 eV at most). Cells of twice the size moved 14 barriers by 0.09 eV on average (3.0% of their size, and 0.39 eV at most), and 12 vacancies' formation energies by 0.07 eV on average (2.3% of their size, and 0.29 eV at most). VASP in our DFT code's place moved 7 barriers by 0.01 eV on average (0.3% of their size, and 0.02 eV at most), and 4 vacancies' formation energies by 0.01 eV on average (0.3% of their size, and 0.02 eV at most). The search can miss a lower path or form. Of 53 routes that a test searched again, twice as hard and with other potentials, 4 ended with a saddle or a resting form over 0.1 eV lower, and 2 with one that much higher, by up to 23% of the barrier. ", "host": {"name": "HfN", "structure": "rock salt", "space_group": "Fm-3m (225)", "r²SCAN lattice constants, Å": [4.526, 4.526, 4.526], "r²SCAN bulk modulus, GPa": 282, "supercell": "128 sites, at least 12.8 Å from their images", "formation energy, eV per atom": {"r²SCAN": -1.88, "PBEsol": -1.88, "RPBE": -1.46, "optB86b-vdW": -1.88}, "r²SCAN mean Bader charges, e": {"Hf": 2.02, "N": -2.02}, "r²SCAN chemical potentials, in eV from the pure elements'": {"Hf-rich (where N vacancies cost nothing)": {"Hf": -0.43, "N": -3.33}, "N-rich (where Hf vacancies cost nothing)": {"Hf": -1.31, "N": -2.44}}}, "values": {"migration barrier, eV": {"r²SCAN": 1.51, "PBEsol": 1.53, "RPBE": 1.39, "optB86b-vdW": 1.46, "HSE06": 1.62}, "solution energy, eV": {"r²SCAN": 10.55, "PBEsol": 10.69, "RPBE": 10.01, "optB86b-vdW": 10.45}, "highest saddle over the guest's own element, eV": {"r²SCAN": 12.06, "PBEsol": 12.22, "RPBE": 11.4, "optB86b-vdW": 11.92}, "directions": "That barrier is for travel in all three dimensions.", "agreement": "r²SCAN, PBEsol, RPBE and optB86b-vdW put the migration barrier from 1.39 to 1.53 eV, a spread of 9% of r²SCAN's value."}, "rates": {"about": "Each is log₁₀ of a rate in s⁻¹, as ν exp(−E/kT) with that functional's energy. ν is 6.4 THz, the frequency in a sine-shaped well of the limiting hop's r²SCAN height, length and mass. That leaves out the entropy and the number of equivalent hops, which can add two or more decades, and an error of 0.1 eV is 0.75 decades at 400 °C.", "one interstitial's passages over the highest saddle": {"100 °C": {"r²SCAN": -7.5, "PBEsol": -7.8, "RPBE": -6.0, "optB86b-vdW": -7.0}, "400 °C": {"r²SCAN": 1.5, "PBEsol": 1.4, "RPBE": 2.4, "optB86b-vdW": 1.8}, "800 °C": {"r²SCAN": 5.7, "PBEsol": 5.6, "RPBE": 6.3, "optB86b-vdW": 5.9}}}, "the lowest form, in r²SCAN": {"form": "The guest lies off the sites, 1.14 Å from the nearest. Empty or shared site: Hf (1.1 Å from the guest). An atom of Hf (2.2 Å from the guest) lies off the sites, 2.06 Å from an atom of N.", "guest's nearest atoms' distances, Å": {"N": [2.05, 2.05, 2.05], "Hf": [2.23, 2.56, 2.56, 2.56]}, "guest's Bader charge, e": 0.22, "guest's Bader volume, Å³": 13.8, "guest's moment, μB": 0.0, "relaxation volume, Å³": 26.3, "atoms around the guest (x y z from it, Å)": "N 0.60 -1.86 0.60; N 0.60 0.60 -1.86; N -1.86 0.60 0.60; Hf 1.29 1.29 1.29; Hf -1.75 -1.74 0.68; Hf -1.75 0.68 -1.74; Hf 0.68 -1.75 -1.75; N -1.67 -1.67 -1.67; Hf 2.84 -1.53 0.65; Hf 2.84 0.65 -1.53; Hf 0.64 -1.53 2.84; Hf 0.64 2.84 -1.53; Hf -1.54 2.84 0.65; Hf -1.54 0.65 2.84; N 3.19 0.73 0.73; N 0.73 0.73 3.20; N 0.73 3.20 0.73"}, "the highest saddle, in r²SCAN": {"on a hop in which": "the guest moves 1.34 Å", "guest's nearest atoms' distances, Å": {"N": [2.07, 2.1, 2.51, 2.51], "Hf": [2.26, 2.26, 2.61, 2.63]}, "guest's Bader charge, e": -0.01, "guest's Bader volume, Å³": 13.8, "guest's moment, μB": 0.0, "relaxation volume, Å³": 27.8, "atoms around the guest (x y z from it, Å)": "N 1.45 1.45 -0.26; N -1.47 -1.47 -0.27; Hf -1.58 1.52 -0.57; Hf 1.52 -1.58 -0.56; N -1.19 1.13 1.90; N 1.13 -1.19 1.90; Hf 1.20 1.20 1.98; Hf -1.24 -1.24 1.96; Hf 1.05 1.05 -2.47; Hf -1.10 -1.10 -2.47; N -1.26 1.20 -2.72; N 1.20 -1.27 -2.72"}, "path": {"about": "Energies here are r²SCAN's with the quicker settings, over form A, which is the lowest with the final ones. These hops can be repeated without end, and each round advances the guest by 1.6 Å along [0 1 -1] on average.", "forms": {"A": {"energy, eV": 0.0, "form": "The guest lies off the sites, 1.14 Å from the nearest. Empty or shared site: Hf (1.1 Å from the guest). An atom of Hf (2.2 Å from the guest) lies off the sites, 2.06 Å from an atom of N."}}, "hops": [{"from": "A", "to": "A", "in which": "the guest moves 1.34 Å", "top, eV": 1.39}, {"from": "A", "to": "A", "in which": "the guest moves 1.32 Å and an atom of Hf moves 1.26 Å", "top, eV": 1.0}]}, "run_times": ["r²SCAN relaxation of the perfect supercell, in our DFT code (128 atoms): 129 s on 16 vCPUs (AMD EPYC).", "r²SCAN single points at the full cutoff, on the fine mesh with a search for lower electronic states, and on the coarse mesh, in our DFT code, 3 runs (128 to 129 atoms): 49 to 74 s each on one H100.", "single points in PBEsol, RPBE, optB86b-vdW, in our DFT code, 2 runs (128 to 129 atoms): 206 to 728 s each on 8 vCPUs (AMD EPYC).", "relaxations of a reference crystal or molecule in each functional, in our DFT code, 8 runs (1 to 2 atoms): 6 to 22 s each on 8 vCPUs (AMD EPYC).", "a search for forms and paths with the learned potential PET-OMat-S 1.0, which only proposes structures (129 atoms): 1,095 s on 8 vCPUs (AMD EPYC).", "a stretch of the search for the lowest path, which is many r²SCAN relaxations and elastic bands, in our DFT code, 2 runs (129 atoms): 670 to 3,475 s each on 16 vCPUs (AMD EPYC).", "single points in HSE06, in our DFT code (129 atoms): 87 s on one H200."]}